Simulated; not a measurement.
{"material": "P4₂/mnm TaO₂(110) on P-4m2 InGaAs₂(100) [zincblende (110)]", "family": "metals on semiconductors and insulators", "design": {"substrate": "InGaAs2", "film": "TaO2", "fit": 1}, "method": "One abrupt interface between two stoichiometric slabs in vacuum, at 0 K, with the film strained to the substrate. Indices are on the axes of each space group's standard setting. Each crystal was relaxed beforehand in r²SCAN+rVV10 in VASP. The learned potential PET-MAD ranked its faces and endings, and with D3 chose the arrangement, and but for magnetic metals and some other magnets set the film's thinning and inner displacements and each slab's far face, which DFT holds as they are. r²SCAN+rVV10 in our DFT code (PAW, 480 eV, dipole correction) relaxed up to 6 Å on each side of the interface, and the same atoms of each slab alone, for up to three pairs of endings. The values are those of the pair with the highest work of separation less the cost of its two cuts, which is the potential's less what the bare slabs gain in DFT. Band edges are those of the unstrained bulk crystals in HSE06, plus any spin–orbit shift from r²SCAN in VASP, lined up by the atoms' potentials in each slab's middle, and followed to the interface along any field there.", "check_against_measurements": {"summary": "The barriers were compared with published measurements on 249 pairs, whatever face was measured and with a pair's two barriers related by its measured gap, and were 0.45 eV off for electrons and 0.53 for holes (root mean square), with the largest misses on wide gaps. Their differences between two substrates under one metal beat predicting none, though for electrons only narrowly without the gaps of over 5 eV, but those between two metals on one substrate didn't: they were 0.44 eV off against 0.38, though 70% of those measured at 0.2 eV or more had the right sign. The works were compared with those of 62 pairs, mostly from liquid drops on ceramics or glass and then raised by 28% (the median by which the solid metals' calculated surface energies exceed their liquids' measured surface tensions), and were 0.76 J/m² too high on average, most of all on nitrides, SiC and diamond, and their differences were worse than predicting none (1.04 against 0.54 J/m²). The dipole is unchecked. Where two metals' barriers were calculated to differ by 0.65 eV or more, the measured difference was typically a third of that, so a ranking of metals is the calculation's, and may not hold in real contacts. The 25 electron barriers that were calculated at 0.6 eV or less, with 1.5 eV or more for holes, were 0.5 eV too low on average. About a fifth of the library was added after this comparison: most of its magnets, ordered alloys and semimetals, every crystal of over 24 atoms, and those with Pr, Nd or a noble gas. Eleven electron barriers with those metals, seven of them Cr's, were then 0.77 eV off, or 0.43 without Cr on BN, which was 2.2 eV too low. Three more were stopped unfinished.", "properties": {"electron barrier": {"bar": "missed, with an error in a change of substrate of 0.63 eV, against a bar of 0.40 and 1.31 for predicting no change", "least_change_taken_as_resolved": "0.65 eV"}, "hole barrier": {"bar": "missed, with an error in a change of substrate of 0.80 eV, against a bar of 0.40 and 1.71 for predicting no change", "least_change_taken_as_resolved": "0.8 eV"}}, "failed": {"a barrier's change between two metals on one substrate": "an error of 0.44 eV, against a bar of 0.40 and 0.38 for predicting no change", "work of separation": "an error in a change of 1.04 J/m², against a bar of 0.45 and 0.54 for predicting no change"}}, "known_limit": "Against measurements of liquid metals on crystals with a gap, this method's works of separation did worse than predicting no change. They are those of ideal, clean faces, and can be many times the measured ones, above all on diamond, SiC and nitrides.", "warnings": ["Under this face, InGaAs₂'s ordered cell has planes with unlike shares of In and Ga, where a random alloy's are alike. So its bare levels and the values belong to this ordering and ending, and needn't be the alloy's.", "InGaAs₂ is a small ordered cell, which stands for a crystal whose mixed atoms are usually disordered. Its gap and band edges may differ from a random one's by a few tenths of an eV.", "Nothing tests how far the two crystals would react in time, or whether this interface could be grown. Other faces, endings or oxygen contents can give very different values."], "caution": "Some of these results are doubtful; see the notes after them.", "substrate": {"formula": "InGaAs2", "space_group": "P-4m2", "lattice_lengths_A": [4.129, 4.129, 5.929], "face": "(100)", "cells_in_the_ending": 1, "outer_planes_before_relaxing": "GaAs, InAs at 2.1 Å", "on_the_relaxed_bare_face": "each element's outermost atom lies at a depth of 0.0 Å for As, 0.8 Å for Ga and 2.2 Å for In", "hse06_gap_eV": 0.56, "r2scan_rvv10_gap_without_spin_orbit_coupling_eV": 0.33, "spin_orbit_coupling_included": true, "bare_ionisation_energy_eV": 5.18, "bare_electron_affinity_eV": 4.62}, "film": {"formula": "TaO2", "space_group": "P4_2/mnm", "lattice_lengths_A": [4.948, 4.948, 2.853], "face": "(110)", "cells_in_the_ending": 1, "outer_planes_before_relaxing": "O, Ta₂O₂ at 1.5 Å", "on_the_relaxed_bare_face": "each element's outermost atom lies at a depth of 0.0 Å for O and 1.1 Å for Ta", "note": "The lattice lengths are the unstrained crystal's, and the bare levels the strained film's.", "bare_work_function_eV": 4.14}, "fit": "5 cells of TaO₂(110) on 4 of InGaAs₂(100), with [1-11] along [011], in 97.9 Å² and 216 atoms; the film is strained by +2.6% and −4.4% in the plane and −0.2% along its normal", "values": {"electron_barrier_eV": -0.06, "hole_barrier_eV": 0.62, "work_of_separation_J_per_m2": 0.86, "shortest_distance_across_A": 1.91, "interface_dipole_eV": -0.42}, "standard_errors": {"electron_barrier_eV": 0.2, "hole_barrier_eV": 0.2, "interface_dipole_eV": 0.2}, "definitions": {"electron_barrier_eV": "The substrate's conduction edge less the Fermi level.", "hole_barrier_eV": "The Fermi level less the substrate's valence edge.", "work_of_separation_J_per_m2": "The energy to part the interface into two relaxed slabs, with the film still strained.", "shortest_distance_across_A": "The shortest distance between an atom of the substrate and one of the film.", "interface_dipole_eV": "How far joining raises the film's levels against the substrate's, from where a common vacuum level puts them.", "standard_errors": "Rough allowances for tied endings, a field in a slab, charge in r²SCAN's bands or a semimetal's gap on the k-mesh. They aren't statistical, and leave out the method's own error."}, "search": ["the learned potential PET-MAD, with D3's dispersion, relaxed 32 placings of 2 pairs of endings, and has a work of separation of 0.77 J/m² for this one", "InGaAs₂ ends, before relaxing and in one cell of its face, in GaAs, InAs at 2.1 Å", "TaO₂ ends, before relaxing and in one cell of its face, in O, Ta₂O₂ at 1.5 Å", "InGaAs₂'s indices are on its ordered cell's axes, and its (100) is the (110) face of its parent zincblende"], "other_endings": ["in the same DFT with InGaAs₂ ending in InAs, GaAs at 2.1 Å, which ranks 0.03 J/m² behind: electron barrier 0.03 eV, hole barrier 0.53 eV, dipole −0.26 eV and work of separation 0.83 J/m², with a bare ionisation energy of 4.94 eV for InGaAs₂ and O–In nearest across (its joined cell's furthest atom, of O, moved 1.39 Å; less sure, for charge in r²SCAN's own bands, a rearranged joined cell and a rearranged bare slab)"], "bonding": "shortest distance across 1.91 Å (O–Ga, the film's atom first); contacts within 1.17 times their covalent radii and 0.7 Å of both atoms' shortest: O–Ga 2.0 per nm² at 1.91–1.97 Å, Ta–As 6.1 per nm² at 2.67–3.03 Å, Ta–Ga 4.1 per nm² at 2.74–3.40 Å", "structure": {"cell_A": [[4.129, 5.929, 0.0], [-12.386, 5.929, 0.0], [0.0, 0.0, 51.2]], "symbols": "In As Ga As In As Ga As In As Ga As In As Ga As In As Ga As In As Ga As In As Ga As In As Ga As In As Ga As In As Ga As In As Ga As In As Ga As In As Ga As In As Ga As In As Ga As In As Ga As In As Ga As In As Ga As In As Ga As In As Ga As In As Ga As In As Ga As In As Ga As In As Ga As O Ta Ta O O O O Ta Ta O O O O Ta Ta O O O O Ta Ta O O O O Ta Ta O O O O Ta Ta O O O O Ta Ta O O O O Ta Ta O O O O Ta Ta O O O O Ta Ta O O O O Ta Ta O O O O Ta Ta O O O O Ta Ta O O O O Ta Ta O O O O Ta Ta O O O O Ta Ta O O O O Ta Ta O O O O Ta Ta O O O O Ta Ta O O O O Ta Ta O O O", "substrate_atoms": 96, "positions_from_the_learned_potential_A": [[-8.26, 5.51, 7.53], [-6.2, 10.03, 6.89], [-6.19, 8.91, 9.09], [-8.26, 7.53, 9.14], [-8.26, 5.92, 11.23], [-6.19, 10.24, 11.21], [-6.19, 8.89, 13.28], [-8.26, 7.53, 13.28], [-8.26, 5.93, 15.34], [-6.19, 10.26, 15.34], [-6.19, 8.89, 17.41], [-8.26, 7.53, 17.41], [-8.26, 5.93, 19.47], [-6.19, 10.26, 19.47], [-6.19, 8.89, 21.54], [-8.26, 7.53, 21.54], [-8.26, 5.93, 23.6], [-6.19, 10.26, 23.6], [-6.19, 8.83, 25.59], [-8.28, 7.49, 25.7], [-8.32, 5.85, 27.75], [-6.21, 10.16, 27.63], [-6.24, 8.54, 29.43], [-8.37, 7.36, 29.88], [-4.13, 5.51, 7.53], [-6.2, 4.1, 6.89], [-6.19, 2.98, 9.09], [-4.13, 7.53, 9.14], [-4.13, 5.92, 11.23], [-6.19, 4.31, 11.21], [-6.19, 2.96, 13.28], [-4.13, 7.53, 13.28], [-4.13, 5.93, 15.34], [-6.19, 4.33, 15.34], [-6.19, 2.96, 17.41], [-4.13, 7.53, 17.41], [-4.13, 5.93, 19.47], [-6.19, 4.33, 19.47], [-6.19, 2.96, 21.54], [-4.13, 7.53, 21.54], [-4.13, 5.93, 23.6], [-6.19, 4.33, 23.6], [-6.17, 2.96, 25.65], [-4.1, 7.52, 25.7], [-4.13, 6.0, 27.83], [-6.16, 4.39, 27.69], [-6.17, 3.28, 29.81], [-3.89, 7.61, 29.9], [-8.26, 11.44, 7.53], [2.06, 4.1, 6.89], [2.07, 2.98, 9.09], [0.0, 1.6, 9.14], [-8.26, 11.85, 11.23], [2.06, 4.31, 11.21], [2.06, 2.96, 13.28], [-0.0, 1.6, 13.28], [0.0, 0.0, 15.34], [2.06, 4.33, 15.34], [2.06, 2.96, 17.41], [-0.0, 1.6, 17.41], [0.0, 0.0, 19.47], [2.06, 4.33, 19.47], [2.06, 2.96, 21.54], [-0.0, 1.6, 21.54], [0.0, 0.0, 23.6], [2.06, 4.33, 23.6], [2.05, 2.96, 25.63], [-0.0, 1.61, 25.63], [-8.22, 11.79, 27.62], [2.08, 4.36, 27.65], [2.05, 3.21, 29.79], [0.14, 1.66, 29.49], [-0.01, 5.51, 7.53], [-2.07, 4.1, 6.89], [-2.06, 2.98, 9.09], [0.0, 7.53, 9.14], [0.0, 5.92, 11.23], [-2.06, 4.31, 11.21], [-2.06, 2.96, 13.28], [0.0, 7.53, 13.28], [0.0, 5.93, 15.34], [-2.06, 4.33, 15.34], [-2.06, 2.96, 17.41], [0.0, 7.53, 17.41], [0.0, 5.93, 19.47], [-2.06, 4.33, 19.47], [-2.06, 2.96, 21.54], [0.0, 7.53, 21.54], [0.0, 5.93, 23.6], [-2.06, 4.33, 23.6], [-2.07, 2.98, 25.66], [0.0, 7.51, 25.72], [-0.05, 5.89, 27.78], [-2.14, 4.35, 27.73], [-2.06, 2.71, 29.53], [-0.07, 7.43, 30.0], [1.72, 3.87, 44.31], [-7.75, 11.58, 42.73], [0.92, 5.08, 43.07], [2.69, 6.1, 43.24], [0.81, 1.65, 43.2], [1.73, 3.88, 41.58], [-7.81, 11.56, 40.88], [1.7, 3.87, 39.44], [-0.36, 0.9, 39.36], [-11.05, 7.81, 39.54], [2.05, 5.86, 39.51], [-7.79, 11.58, 37.93], [1.7, 3.86, 37.41], [-7.73, 11.47, 35.85], [1.01, 5.0, 35.92], [2.65, 6.09, 35.91], [0.73, 1.64, 36.02], [1.67, 3.8, 34.41], [-11.8, 5.77, 33.89], [1.89, 3.88, 32.44], [-0.31, 1.0, 32.07], [-11.01, 7.82, 32.45], [2.03, 5.87, 32.31], [-7.76, 11.34, 31.27], [0.07, 6.25, 44.31], [-1.15, 2.09, 42.73], [-0.73, 7.45, 43.07], [-3.09, 2.54, 43.24], [-0.84, 4.02, 43.2], [0.08, 6.25, 41.58], [-1.2, 2.08, 40.88], [0.05, 6.24, 39.44], [-2.01, 3.27, 39.36], [-0.31, 4.25, 39.54], [-3.73, 2.31, 39.51], [-1.18, 2.09, 37.93], [0.05, 6.24, 37.41], [-1.27, 2.19, 35.82], [-0.92, 7.43, 35.94], [-3.29, 2.41, 36.0], [-0.75, 4.14, 36.05], [0.01, 6.22, 34.57], [-0.95, 1.99, 33.87], [0.05, 6.45, 32.54], [-1.92, 3.48, 32.95], [-0.15, 4.42, 32.49], [-3.6, 2.39, 33.03], [-1.53, 2.34, 31.43], [-1.58, 8.62, 44.31], [-2.8, 4.46, 42.73], [-6.51, 3.89, 43.07], [-4.75, 4.91, 43.24], [-2.5, 6.39, 43.2], [-1.58, 8.62, 41.58], [-2.85, 4.45, 40.88], [-1.6, 8.61, 39.44], [-3.66, 5.64, 39.36], [-1.96, 6.62, 39.54], [-5.38, 4.68, 39.51], [-2.83, 4.46, 37.93], [-1.6, 8.61, 37.41], [-2.76, 4.35, 35.9], [-6.51, 3.92, 35.88], [-4.78, 4.89, 35.99], [-2.6, 6.4, 36.1], [-1.74, 8.46, 34.48], [-2.85, 4.86, 34.01], [-5.57, 2.7, 32.38], [-3.76, 5.73, 32.38], [-1.95, 6.66, 32.51], [-5.25, 4.53, 33.15], [-2.8, 4.41, 31.38], [-7.36, 5.06, 44.31], [-4.45, 6.83, 42.73], [-8.16, 6.26, 43.07], [-6.4, 7.28, 43.24], [-4.15, 8.77, 43.2], [-7.36, 5.06, 41.58], [-4.51, 6.82, 40.88], [-7.38, 5.05, 39.44], [-5.32, 8.01, 39.36], [-3.62, 8.99, 39.54], [-7.03, 7.05, 39.51], [-4.48, 6.83, 37.93], [-7.38, 5.05, 37.41], [-4.56, 6.91, 35.9], [-8.13, 6.13, 35.89], [-6.54, 7.28, 35.97], [-4.08, 8.82, 36.05], [-7.37, 5.07, 34.39], [-4.47, 6.92, 33.95], [-7.03, 5.18, 32.41], [-5.15, 8.0, 32.38], [-3.53, 9.16, 32.51], [-7.05, 7.18, 32.89], [-5.53, 6.15, 31.45], [-9.01, 7.43, 44.31], [-6.1, 9.21, 42.73], [-9.82, 8.64, 43.07], [-8.05, 9.66, 43.24], [-9.93, 5.21, 43.2], [-9.01, 7.44, 41.58], [-6.16, 9.19, 40.88], [-9.04, 7.43, 39.44], [-6.97, 10.38, 39.36], [-9.4, 5.43, 39.54], [-8.68, 9.42, 39.51], [-6.13, 9.2, 37.93], [-9.03, 7.42, 37.41], [-6.16, 9.27, 35.91], [-9.98, 8.6, 35.94], [-8.21, 9.53, 35.9], [-9.9, 5.35, 36.06], [-9.13, 7.35, 34.54], [-5.87, 9.24, 33.96], [-8.97, 7.58, 32.5], [-6.73, 10.48, 32.62], [-9.12, 5.51, 32.45], [-8.5, 9.48, 32.82], [-6.15, 9.31, 31.19]], "relaxed_positions_A": [[-8.26, 5.51, 7.53], [-6.2, 10.03, 6.89], [-6.19, 8.91, 9.09], [-8.26, 7.53, 9.14], [-8.26, 5.92, 11.23], [-6.19, 10.24, 11.21], [-6.19, 8.89, 13.28], [-8.26, 7.53, 13.28], [-8.26, 5.93, 15.34], [-6.19, 10.26, 15.34], [-6.19, 8.89, 17.41], [-8.26, 7.53, 17.41], [-8.26, 5.93, 19.47], [-6.19, 10.26, 19.47], [-6.19, 8.89, 21.54], [-8.26, 7.53, 21.54], [-8.26, 5.93, 23.6], [-6.19, 10.26, 23.6], [-6.21, 8.83, 25.58], [-8.29, 7.49, 25.7], [-8.32, 5.8, 27.73], [-6.24, 10.16, 27.6], [-6.2, 8.5, 29.36], [-8.28, 7.26, 29.88], [-4.13, 5.51, 7.53], [-6.2, 4.1, 6.89], [-6.19, 2.98, 9.09], [-4.13, 7.53, 9.14], [-4.13, 5.92, 11.23], [-6.19, 4.31, 11.21], [-6.19, 2.96, 13.28], [-4.13, 7.53, 13.28], [-4.13, 5.93, 15.34], [-6.19, 4.33, 15.34], [-6.19, 2.96, 17.41], [-4.13, 7.53, 17.41], [-4.13, 5.93, 19.47], [-6.19, 4.33, 19.47], [-6.19, 2.96, 21.54], [-4.13, 7.53, 21.54], [-4.13, 5.93, 23.6], [-6.19, 4.33, 23.6], [-6.15, 2.95, 25.65], [-4.11, 7.55, 25.66], [-4.11, 6.02, 27.77], [-6.13, 4.38, 27.66], [-6.18, 3.24, 29.79], [-3.91, 7.57, 29.89], [-8.26, 11.44, 7.53], [2.06, 4.1, 6.89], [2.07, 2.98, 9.09], [0.0, 1.6, 9.14], [-8.26, 11.85, 11.23], [2.06, 4.31, 11.21], [2.06, 2.96, 13.28], [0.0, 1.6, 13.28], [0.0, 0.0, 15.34], [2.06, 4.33, 15.34], [2.06, 2.96, 17.41], [0.0, 1.6, 17.41], [0.0, 0.0, 19.47], [2.06, 4.33, 19.47], [2.06, 2.96, 21.54], [0.0, 1.6, 21.54], [0.0, 0.0, 23.6], [2.06, 4.33, 23.6], [2.06, 2.98, 25.66], [0.01, 1.61, 25.65], [-8.22, 11.84, 27.7], [2.11, 4.35, 27.72], [2.17, 3.04, 29.81], [0.06, 1.77, 29.51], [-0.01, 5.51, 7.53], [-2.07, 4.1, 6.89], [-2.06, 2.98, 9.09], [0.0, 7.53, 9.14], [0.0, 5.92, 11.23], [-2.06, 4.31, 11.21], [-2.06, 2.96, 13.28], [0.0, 7.53, 13.28], [0.0, 5.93, 15.34], [-2.06, 4.33, 15.34], [-2.06, 2.96, 17.41], [0.0, 7.53, 17.41], [0.0, 5.93, 19.47], [-2.06, 4.33, 19.47], [-2.06, 2.96, 21.54], [0.0, 7.53, 21.54], [0.0, 5.93, 23.6], [-2.06, 4.33, 23.6], [-2.06, 2.96, 25.66], [0.02, 7.49, 25.73], [-0.01, 5.9, 27.84], [-2.12, 4.38, 27.7], [-2.19, 2.95, 29.71], [-0.07, 7.48, 30.02], [1.71, 3.87, 44.33], [-7.77, 11.57, 42.74], [0.91, 5.07, 43.09], [2.68, 6.09, 43.26], [0.8, 1.65, 43.22], [1.72, 3.87, 41.6], [-7.82, 11.56, 40.89], [1.69, 3.86, 39.46], [-0.37, 0.89, 39.38], [-11.06, 7.8, 39.56], [2.04, 5.86, 39.53], [-7.8, 11.57, 37.94], [1.69, 3.86, 37.43], [-7.75, 11.5, 35.82], [1.02, 5.01, 35.93], [2.62, 6.14, 35.91], [0.74, 1.66, 36.02], [1.66, 3.75, 34.4], [-11.79, 5.69, 33.91], [1.83, 3.86, 32.45], [-0.35, 0.98, 32.03], [-11.04, 7.74, 32.45], [2.04, 5.85, 32.28], [-7.73, 11.36, 31.21], [0.06, 6.24, 44.33], [-1.16, 2.09, 42.74], [-0.74, 7.45, 43.09], [-3.11, 2.54, 43.26], [-0.86, 4.02, 43.22], [0.06, 6.25, 41.6], [-1.21, 2.07, 40.89], [0.04, 6.24, 39.46], [-2.02, 3.26, 39.38], [-0.32, 4.24, 39.56], [-3.74, 2.3, 39.53], [-1.19, 2.08, 37.94], [0.04, 6.23, 37.43], [-1.27, 2.25, 35.81], [-0.85, 7.42, 35.97], [-3.27, 2.38, 36.04], [-0.74, 4.17, 36.06], [-0.0, 6.24, 34.53], [-0.92, 1.97, 33.86], [0.03, 6.44, 32.53], [-1.92, 3.47, 33.03], [-0.21, 4.4, 32.47], [-3.62, 2.41, 33.02], [-1.58, 2.34, 31.48], [-1.59, 8.61, 44.33], [-2.81, 4.46, 42.74], [-6.52, 3.89, 43.09], [-4.76, 4.91, 43.26], [-2.51, 6.39, 43.22], [-1.59, 8.62, 41.6], [-2.87, 4.44, 40.89], [-1.62, 8.61, 39.46], [-3.68, 5.63, 39.38], [-1.98, 6.62, 39.56], [-5.39, 4.67, 39.53], [-2.84, 4.46, 37.94], [-1.61, 8.6, 37.43], [-2.8, 4.37, 35.87], [-6.7, 3.87, 35.92], [-4.89, 4.77, 36.01], [-2.53, 6.42, 36.16], [-1.74, 8.46, 34.54], [-2.91, 4.88, 33.95], [-5.58, 2.67, 32.4], [-3.81, 5.73, 32.3], [-2.0, 6.67, 32.45], [-5.28, 4.54, 33.08], [-2.86, 4.38, 31.32], [-7.37, 5.06, 44.33], [-4.46, 6.83, 42.74], [-8.18, 6.26, 43.09], [-6.41, 7.28, 43.26], [-4.16, 8.76, 43.22], [-7.37, 5.06, 41.6], [-4.52, 6.82, 40.89], [-7.4, 5.05, 39.46], [-5.33, 8.01, 39.38], [-3.63, 8.99, 39.56], [-7.04, 7.04, 39.53], [-4.49, 6.83, 37.94], [-7.39, 5.05, 37.43], [-4.46, 6.68, 35.88], [-8.1, 6.17, 35.91], [-6.44, 7.26, 35.99], [-4.17, 8.68, 36.05], [-7.38, 5.06, 34.4], [-4.49, 6.91, 33.95], [-7.07, 5.22, 32.41], [-5.19, 8.03, 32.39], [-3.54, 9.18, 32.49], [-7.06, 7.19, 32.92], [-5.6, 6.16, 31.41], [-9.02, 7.43, 44.33], [-6.11, 9.2, 42.74], [-9.83, 8.63, 43.09], [-8.06, 9.65, 43.26], [-9.94, 5.2, 43.22], [-9.02, 7.43, 41.6], [-6.17, 9.19, 40.89], [-9.05, 7.42, 39.46], [-6.98, 10.38, 39.38], [-9.41, 5.43, 39.56], [-8.69, 9.42, 39.53], [-6.15, 9.2, 37.94], [-9.04, 7.42, 37.43], [-6.2, 9.31, 35.91], [-9.99, 8.62, 35.96], [-8.19, 9.49, 35.93], [-9.9, 5.37, 36.09], [-9.14, 7.37, 34.54], [-5.88, 9.27, 34.0], [-9.03, 7.6, 32.55], [-6.72, 10.44, 32.53], [-9.14, 5.5, 32.43], [-8.52, 9.5, 32.75], [-6.13, 9.3, 31.09]], "largest_force_eV_per_A": 0.096}, "notes_on_the_results": {"warnings": ["The Fermi level has reached r²SCAN's own conduction band, whose carriers hold it back, so the barriers are less sure. The edges are read just behind the relaxed atoms.", "A negative barrier's size isn't reliable, since the edges were corrected after the charge had settled, and the k-mesh misses the band's extremum. It means that there is little or no barrier, and that the other is about the gap.", "The joined cell has rearranged, moving an atom of O in TaO₂ by 1.4 Å, and another search could end elsewhere.", "Alone, the slab of TaO₂ has rearranged, moving an atom of O by 1.3 Å. Its bare levels are that slab's, and the work is measured against it."]}, "run_times": ["structure search with the learned potential PET-MAD and D3 (216 atoms): 626 s on 16 vCPUs (AMD EPYC).", "r²SCAN+rVV10 potentials and edges of a bulk crystal in our DFT code (4 atoms): 6 s on 16 vCPUs (AMD EPYC).", "HSE06 band edges of a bulk crystal in our DFT code (4 atoms): 7 s on 16 vCPUs (AMD EPYC).", "r²SCAN+rVV10 relaxation of a slab in our DFT code, 5 runs (96 to 216 atoms): 56 to 1,313 s each on 16 vCPUs (AMD EPYC).", "r²SCAN+rVV10 single point of a slab in our DFT code, 2 runs (216 atoms): 426 to 737 s each on 60 vCPUs (AMD EPYC, Intel Xeon).", "r²SCAN+rVV10 single point of a slab in our DFT code, 3 runs (96 to 120 atoms): 197 to 388 s each on 16 vCPUs (AMD EPYC)."]}